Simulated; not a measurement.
{"material": "P6₃/mmc V₂AlC(0001) on P-3m1 ThCu₂P₂(0001)", "family": "metals on semiconductors and insulators", "design": {"substrate": "ThCu2P2", "film": "V2AlC", "fit": 1}, "method": "One abrupt interface between two stoichiometric slabs in vacuum, at 0 K, with the film strained to the substrate. Indices are on the axes of each space group's standard setting. Each crystal was relaxed beforehand in r²SCAN+rVV10 in VASP. The learned potential PET-MAD ranked its faces and endings, and with D3 chose the arrangement, and but for magnetic metals and some other magnets set the film's thinning and inner displacements and each slab's far face, which DFT holds as they are. r²SCAN+rVV10 in our DFT code (PAW, 480 eV, dipole correction) relaxed up to 6 Å on each side of the interface, and the same atoms of each slab alone, for up to three pairs of endings. The values are those of the pair with the highest work of separation less the cost of its two cuts, which is the potential's less what the bare slabs gain in DFT. Band edges are those of the unstrained bulk crystals in HSE06, plus any spin–orbit shift from r²SCAN in VASP, lined up by the atoms' potentials in each slab's middle, and followed to the interface along any field there.", "check_against_measurements": {"summary": "The barriers were compared with published measurements on 249 pairs, whatever face was measured and with a pair's two barriers related by its measured gap, and were 0.45 eV off for electrons and 0.53 for holes (root mean square), with the largest misses on wide gaps. Their differences between two substrates under one metal beat predicting none, though for electrons only narrowly without the gaps of over 5 eV, but those between two metals on one substrate didn't: they were 0.44 eV off against 0.38, though 70% of those measured at 0.2 eV or more had the right sign. The works were compared with those of 62 pairs, mostly from liquid drops on ceramics or glass and then raised by 28% (the median by which the solid metals' calculated surface energies exceed their liquids' measured surface tensions), and were 0.76 J/m² too high on average, most of all on nitrides, SiC and diamond, and their differences were worse than predicting none (1.04 against 0.54 J/m²). The dipole is unchecked. Where two metals' barriers were calculated to differ by 0.65 eV or more, the measured difference was typically a third of that, so a ranking of metals is the calculation's, and may not hold in real contacts. The 25 electron barriers that were calculated at 0.6 eV or less, with 1.5 eV or more for holes, were 0.5 eV too low on average. About a fifth of the library was added after this comparison: most of its magnets, ordered alloys and semimetals, every crystal of over 24 atoms, and those with Pr, Nd or a noble gas. Eleven electron barriers with those metals, seven of them Cr's, were then 0.77 eV off, or 0.43 without Cr on BN, which was 2.2 eV too low. Three more were stopped unfinished.", "properties": {"electron barrier": {"bar": "missed, with an error in a change of substrate of 0.63 eV, against a bar of 0.40 and 1.31 for predicting no change", "least_change_taken_as_resolved": "0.65 eV"}, "hole barrier": {"bar": "missed, with an error in a change of substrate of 0.80 eV, against a bar of 0.40 and 1.71 for predicting no change", "least_change_taken_as_resolved": "0.8 eV"}}, "failed": {"a barrier's change between two metals on one substrate": "an error of 0.44 eV, against a bar of 0.40 and 0.38 for predicting no change", "work of separation": "an error in a change of 1.04 J/m², against a bar of 0.45 and 0.54 for predicting no change"}}, "known_limit": "Against measurements of liquid metals on crystals with a gap, this method's works of separation did worse than predicting no change. They are those of ideal, clean faces, and can be many times the measured ones, above all on diamond, SiC and nitrides.", "warnings": ["Nothing tests how far the two crystals would react in time, or whether this interface could be grown. Other faces, endings or oxygen contents can give very different values."], "caution": "Some of these results are doubtful; see the notes after them.", "substrate": {"formula": "ThCu2P2", "space_group": "P-3m1", "lattice_lengths_A": [3.998, 3.998, 6.475], "face": "(0001)", "cells_in_the_ending": 1, "outer_planes_before_relaxing": "Cu, P at 0.6 Å, Th at 2.4 Å", "on_the_relaxed_bare_face": "each element's outermost atom lies at a depth of 0.0 Å for Cu, 0.3 Å for P and 2.1 Å for Th", "hse06_gap_eV": 0.35, "r2scan_rvv10_gap_without_spin_orbit_coupling_eV": 0.2, "spin_orbit_coupling_included": true, "bare_ionisation_energy_eV": 4.85, "bare_electron_affinity_eV": 4.5}, "film": {"formula": "V2AlC", "space_group": "P6_3/mmc", "lattice_lengths_A": [2.88, 2.88, 13.097], "face": "(0001)", "cells_in_the_ending": 1, "outer_planes_before_relaxing": "V, C at 1.1 Å, V at 2.3 Å", "on_the_relaxed_bare_face": "each element's outermost atom lies at a depth of 0.0 Å for V, 1.0 Å for C and 4.2 Å for Al", "note": "The lattice lengths are the unstrained crystal's, and the bare levels the strained film's.", "bare_work_function_eV": 4.79}, "fit": "7 cells of V₂AlC(0001) on 4 of ThCu₂P₂(0001), with [1-540] along [11-20], in 55.4 Å² and 136 atoms; the film is strained by +4.9% and +4.9% in the plane and −3.0% along its normal", "values": {"electron_barrier_eV": 0.0, "hole_barrier_eV": 0.35, "work_of_separation_J_per_m2": 3.08, "shortest_distance_across_A": 2.39, "interface_dipole_eV": 0.29}, "standard_errors": {"electron_barrier_eV": 0.2, "hole_barrier_eV": 0.2, "interface_dipole_eV": 0.2}, "definitions": {"electron_barrier_eV": "The substrate's conduction edge less the Fermi level.", "hole_barrier_eV": "The Fermi level less the substrate's valence edge.", "work_of_separation_J_per_m2": "The energy to part the interface into two relaxed slabs, with the film still strained.", "shortest_distance_across_A": "The shortest distance between an atom of the substrate and one of the film.", "interface_dipole_eV": "How far joining raises the film's levels against the substrate's, from where a common vacuum level puts them.", "standard_errors": "Rough allowances for tied endings, a field in a slab, charge in r²SCAN's bands or a semimetal's gap on the k-mesh. They aren't statistical, and leave out the method's own error."}, "search": ["the learned potential PET-MAD, with D3's dispersion, relaxed 32 placings of 2 pairs of endings, and has a work of separation of 3.75 J/m² for this one", "ThCu₂P₂ ends, before relaxing and in one cell of its face, in Cu, P at 0.6 Å, Th at 2.4 Å", "V₂AlC ends, before relaxing and in one cell of its face, in V, C at 1.1 Å, V at 2.3 Å"], "other_endings": [], "bonding": "shortest distance across 2.39 Å (V–P, the film's atom first); contacts within 1.17 times their covalent radii and 0.7 Å of both atoms' shortest: V–P 12.6 per nm² at 2.39–2.57 Å, V–Cu 21.7 per nm² at 2.42–2.94 Å", "structure": {"cell_A": [[7.996, 0.0, 0.0], [-3.998, 6.924, 0.0], [0.0, 0.0, 50.4]], "symbols": "Cu P Th P Cu Cu P Th P Cu Cu P Th P Cu Cu P Th P Cu Cu P Th P Cu Cu P Th P Cu Cu P Th P Cu Cu P Th P Cu Cu P Th P Cu Cu P Th P Cu Cu P Th P Cu Cu P Th P Cu Cu P Th P Cu Cu P Th P Cu Cu P Th P Cu Cu P Th P Cu Al V C V Al V C V Al V C V Al V C V Al V C V Al V C V Al V C V Al V C V Al V C V Al V C V Al V C V Al V C V Al V C V Al V C V", "substrate_atoms": 80, "positions_from_the_learned_potential_A": [[2.0, 1.15, 7.09], [-0.0, 2.31, 7.31], [3.99, 6.92, 9.09], [2.0, 1.15, 10.82], [0.0, 2.31, 11.46], [2.0, 1.15, 13.22], [0.0, 2.31, 13.84], [0.0, 0.0, 15.58], [2.0, 1.15, 17.32], [0.0, 2.31, 17.94], [2.0, 1.15, 19.69], [0.0, 2.31, 20.31], [0.0, 0.0, 22.05], [2.0, 1.15, 23.8], [0.0, 2.31, 24.41], [1.93, 1.12, 26.22], [-0.04, 2.27, 26.83], [3.97, 6.89, 28.63], [2.03, 1.02, 30.67], [0.14, 2.37, 30.6], [-0.0, 4.61, 7.09], [-2.0, 5.77, 7.31], [5.99, 3.46, 9.09], [-0.0, 4.62, 10.82], [-2.0, 5.77, 11.46], [0.0, 4.62, 13.22], [-2.0, 5.77, 13.84], [-2.0, 3.46, 15.58], [0.0, 4.62, 17.32], [-2.0, 5.77, 17.94], [0.0, 4.62, 19.69], [-2.0, 5.77, 20.31], [-2.0, 3.46, 22.05], [0.0, 4.62, 23.8], [-2.0, 5.77, 24.41], [-0.03, 4.58, 26.22], [-2.03, 5.75, 26.83], [5.9, 3.41, 28.53], [-0.03, 4.58, 30.21], [-2.03, 5.54, 30.61], [5.99, 1.15, 7.09], [3.99, 2.31, 7.31], [-0.0, 6.92, 9.09], [6.0, 1.15, 10.82], [4.0, 2.31, 11.46], [6.0, 1.15, 13.22], [4.0, 2.31, 13.84], [4.0, -0.0, 15.58], [6.0, 1.15, 17.32], [4.0, 2.31, 17.94], [6.0, 1.15, 19.69], [4.0, 2.31, 20.31], [4.0, -0.0, 22.05], [6.0, 1.15, 23.8], [4.0, 2.31, 24.41], [5.98, 1.1, 26.22], [3.96, 2.27, 26.74], [3.98, 0.02, 28.53], [6.02, 1.22, 30.68], [3.97, 2.27, 30.59], [3.99, 4.61, 7.09], [1.99, 5.77, 7.31], [1.99, 3.46, 9.09], [4.0, 4.62, 10.82], [2.0, 5.77, 11.46], [4.0, 4.62, 13.22], [2.0, 5.77, 13.84], [2.0, 3.46, 15.58], [4.0, 4.62, 17.32], [2.0, 5.77, 17.94], [4.0, 4.62, 19.69], [2.0, 5.77, 20.31], [2.0, 3.46, 22.05], [4.0, 4.62, 23.8], [2.0, 5.77, 24.41], [3.98, 4.61, 26.22], [1.98, 5.73, 26.83], [2.01, 3.4, 28.53], [3.85, 4.57, 30.68], [1.79, 5.83, 30.61], [0.55, 2.94, 43.31], [-0.03, 4.58, 41.15], [1.68, 4.26, 40.09], [0.53, 2.94, 39.03], [-0.03, 4.58, 36.9], [0.53, 2.97, 34.76], [1.67, 4.24, 33.66], [-0.03, 4.58, 32.59], [-1.74, 4.92, 43.31], [-2.32, 6.56, 41.15], [-0.61, 6.23, 40.09], [-1.75, 4.91, 39.03], [-2.32, 6.56, 36.9], [-1.71, 4.9, 34.76], [-0.59, 6.24, 33.66], [-2.33, 6.65, 32.78], [5.69, 1.95, 43.31], [5.11, 3.59, 41.15], [-1.18, 3.27, 40.09], [5.67, 1.95, 39.03], [5.11, 3.59, 36.9], [5.65, 1.96, 34.75], [-1.19, 3.28, 33.66], [5.08, 3.66, 32.63], [3.97, 6.9, 43.31], [-0.6, 1.62, 41.15], [1.11, 1.29, 40.09], [3.96, 6.89, 39.03], [-0.61, 1.62, 36.9], [3.96, 6.89, 34.82], [1.08, 1.33, 33.78], [-0.67, 1.56, 32.78], [3.4, 3.93, 43.31], [2.82, 5.57, 41.15], [4.53, 5.24, 40.09], [3.39, 3.92, 39.03], [2.82, 5.57, 36.9], [3.39, 3.89, 34.75], [4.58, 5.24, 33.78], [2.9, 5.54, 32.78], [2.83, 0.96, 43.31], [2.25, 2.6, 41.15], [3.96, 2.28, 40.09], [2.82, 0.96, 39.03], [2.25, 2.6, 36.9], [2.85, 0.98, 34.75], [3.96, 2.28, 33.63], [2.2, 2.55, 32.62], [1.12, 5.91, 43.31], [4.54, 0.63, 41.15], [6.25, 0.3, 40.09], [1.11, 5.9, 39.03], [4.53, 0.63, 36.9], [1.08, 5.88, 34.76], [6.22, 0.25, 33.78], [4.6, 0.61, 32.63]], "relaxed_positions_A": [[2.0, 1.15, 7.09], [-0.0, 2.31, 7.31], [3.99, 6.92, 9.09], [2.0, 1.15, 10.82], [0.0, 2.31, 11.46], [2.0, 1.15, 13.22], [0.0, 2.31, 13.84], [0.0, 0.0, 15.58], [2.0, 1.15, 17.32], [0.0, 2.31, 17.94], [2.0, 1.15, 19.69], [0.0, 2.31, 20.31], [0.0, 0.0, 22.05], [2.0, 1.15, 23.8], [0.0, 2.31, 24.41], [1.94, 1.12, 26.18], [-0.04, 2.26, 26.8], [3.96, 6.9, 28.66], [2.02, 1.08, 30.63], [0.09, 2.41, 30.61], [-0.0, 4.61, 7.09], [-2.0, 5.77, 7.31], [5.99, 3.46, 9.09], [-0.0, 4.62, 10.82], [-2.0, 5.77, 11.46], [0.0, 4.62, 13.22], [-2.0, 5.77, 13.84], [-2.0, 3.46, 15.58], [0.0, 4.62, 17.32], [-2.0, 5.77, 17.94], [0.0, 4.62, 19.69], [-2.0, 5.77, 20.31], [-2.0, 3.46, 22.05], [0.0, 4.62, 23.8], [-2.0, 5.77, 24.41], [-0.04, 4.59, 26.16], [-2.05, 5.76, 26.8], [5.92, 3.42, 28.48], [-0.05, 4.59, 30.17], [-2.0, 5.56, 30.61], [5.99, 1.15, 7.09], [3.99, 2.31, 7.31], [-0.0, 6.92, 9.09], [6.0, 1.15, 10.82], [4.0, 2.31, 11.46], [6.0, 1.15, 13.22], [4.0, 2.31, 13.84], [4.0, 0.0, 15.58], [6.0, 1.15, 17.32], [4.0, 2.31, 17.94], [6.0, 1.15, 19.69], [4.0, 2.31, 20.31], [4.0, 0.0, 22.05], [6.0, 1.15, 23.8], [4.0, 2.31, 24.41], [5.98, 1.11, 26.18], [3.96, 2.28, 26.72], [3.96, 0.01, 28.49], [5.97, 1.2, 30.63], [3.96, 2.29, 30.57], [3.99, 4.61, 7.09], [1.99, 5.77, 7.31], [1.99, 3.46, 9.09], [4.0, 4.62, 10.82], [2.0, 5.77, 11.46], [4.0, 4.62, 13.22], [2.0, 5.77, 13.84], [2.0, 3.46, 15.58], [4.0, 4.62, 17.32], [2.0, 5.77, 17.94], [4.0, 4.62, 19.69], [2.0, 5.77, 20.31], [2.0, 3.46, 22.05], [4.0, 4.62, 23.8], [2.0, 5.77, 24.41], [3.97, 4.61, 26.18], [1.98, 5.74, 26.8], [1.99, 3.41, 28.48], [3.87, 4.57, 30.63], [1.77, 5.79, 30.62], [0.55, 2.95, 43.3], [-0.03, 4.59, 41.14], [1.68, 4.26, 40.08], [0.54, 2.94, 39.01], [-0.03, 4.59, 36.89], [0.53, 2.98, 34.76], [1.68, 4.27, 33.66], [-0.02, 4.6, 32.56], [-1.74, 4.92, 43.3], [-2.32, 6.57, 41.14], [-0.6, 6.24, 40.08], [-1.75, 4.92, 39.01], [-2.32, 6.57, 36.89], [-1.73, 4.91, 34.76], [-0.6, 6.25, 33.66], [-2.36, 6.63, 32.76], [5.69, 1.96, 43.3], [5.11, 3.6, 41.14], [-1.18, 3.27, 40.08], [5.68, 1.95, 39.01], [5.11, 3.6, 36.89], [5.64, 1.97, 34.78], [-1.17, 3.27, 33.67], [5.1, 3.65, 32.62], [3.97, 6.9, 43.3], [-0.6, 1.62, 41.14], [1.11, 1.3, 40.08], [3.96, 6.9, 39.01], [-0.6, 1.62, 36.89], [3.96, 6.9, 34.84], [1.1, 1.33, 33.77], [-0.63, 1.56, 32.76], [3.4, 3.94, 43.3], [2.82, 5.58, 41.14], [4.54, 5.25, 40.08], [3.39, 3.93, 39.01], [2.82, 5.58, 36.89], [3.37, 3.91, 34.77], [4.57, 5.24, 33.77], [2.9, 5.61, 32.77], [2.83, 0.97, 43.3], [2.25, 2.61, 41.14], [3.96, 2.29, 40.08], [2.82, 0.97, 39.01], [2.25, 2.61, 36.89], [2.84, 0.98, 34.77], [3.96, 2.29, 33.67], [2.21, 2.58, 32.63], [1.12, 5.91, 43.3], [4.54, 0.63, 41.14], [6.25, 0.31, 40.08], [1.11, 5.91, 39.01], [4.54, 0.63, 36.89], [1.07, 5.9, 34.76], [6.22, 0.29, 33.78], [4.6, 0.64, 32.62]], "largest_force_eV_per_A": 0.066}, "notes_on_the_results": {"warnings": ["The Fermi level has reached r²SCAN's own valence band, whose carriers hold it back, so the barriers are less sure. The edges are read just behind the relaxed atoms."]}, "run_times": ["structure search with the learned potential PET-MAD and D3 (136 atoms): 119 s on 16 vCPUs (Intel Xeon).", "r²SCAN+rVV10 potentials and edges of a bulk crystal in our DFT code (5 atoms): 8 s on 16 vCPUs (AMD EPYC).", "HSE06 band edges of a bulk crystal in our DFT code (5 atoms): 13 s on 16 vCPUs (Intel Xeon).", "r²SCAN+rVV10 relaxation of a slab in our DFT code, 3 runs (56 to 136 atoms): 46 to 740 s each on 16 vCPUs (Intel Xeon).", "r²SCAN+rVV10 single point of a slab in our DFT code (136 atoms): 491 s on 60 vCPUs (Intel Xeon).", "r²SCAN+rVV10 single point of a slab in our DFT code, 2 runs (56 to 80 atoms): 62 to 186 s each on 16 vCPUs (Intel Xeon)."]}